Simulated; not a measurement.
{"material": "P2₁/m TiS₃(10-1) on R-3m Ba₃Nb₂O₈(01-12)", "family": "junctions of semiconductors and insulators", "design": {"substrate": "Ba3Nb2O8", "film": "TiS3", "fit": 1}, "method": "One abrupt interface between two stoichiometric slabs in vacuum, at 0 K, with the film strained to the substrate. Indices are on the axes of each space group's standard setting. Each crystal was relaxed beforehand in r²SCAN+rVV10 in VASP. The learned potential PET-MAD ranked its faces and endings, and with D3 chose the arrangement, and but for magnetic metals and some other magnets set the film's thinning and inner displacements and each slab's far face, which DFT holds as they are. r²SCAN+rVV10 in our DFT code (PAW, 480 eV, dipole correction) relaxed up to 6 Å on each side of the interface, and the same atoms of each slab alone, for up to three pairs of endings. The values are those of the pair with the highest work of separation less the cost of its two cuts, which is the potential's less what the bare slabs gain in DFT. Band edges are those of the unstrained bulk crystals in HSE06, plus any spin–orbit shift from r²SCAN in VASP, lined up by the atoms' potentials in each slab's middle, and followed to the interface along any field there.", "check_against_measurements": {"summary": "The valence offsets were compared with published measurements on 103 pairs, whatever face was measured, and the conduction offsets on 40, many of them derived from measured gaps. They were 0.91 and 0.93 eV off (root mean square). Half of the valence offsets were within 0.38 eV, but 19 missed by over 1 eV, and the worst by 3.9 eV. Sorted afterwards, those with a face that is said to be made neutral by a partly filled plane, or with a warning of a field, did no better than predicting no change, and those with a gap of over 6 eV were about 1.2 eV off. The work and the dipole are unchecked. About a fifth of the library was added after this comparison: most of its magnets, ordered alloys and semimetals, every crystal of over 24 atoms, and those with Pr, Nd or a noble gas.", "properties": {"valence offset": {"bar": "missed, with a mean error in a change of 0.92 eV, against a bar of 0.35 and 1.76 for predicting no change", "least_change_taken_as_resolved": "0.95 eV"}, "conduction offset": {"bar": "missed, with a mean error in a change of 0.70 eV, against a bar of 0.35 and 1.42 for predicting no change", "least_change_taken_as_resolved": "0.95 eV"}}}, "known_limit": "Our DFT code often warns that a k-mesh, which is shifted off Γ, lacks the crystal's symmetry. For 107 bulk crystals with that warning, the HSE06 gaps were within 0.1 eV of VASP's. Its effect on the slabs is untested.", "warnings": ["Nothing tests how far the two crystals would react in time, or whether this interface could be grown. Other faces, endings or oxygen contents can give very different values."], "caution": "Some of these results are doubtful; see the notes after them.", "substrate": {"formula": "Ba3Nb2O8", "space_group": "R-3m", "lattice_lengths_A": [6.006, 6.006, 21.349], "face": "(01-12)", "cells_in_the_ending": 1, "outer_planes_before_relaxing": "O, BaO at 0.4 Å, Nb at 1.3 Å, BaO₂ at 2.1 Å", "on_the_relaxed_bare_face": "each element's outermost atom lies at a depth of 0.0 Å for O, 0.6 Å for Ba and 1.4 Å for Nb", "hse06_gap_eV": 6.19, "r2scan_rvv10_gap_without_spin_orbit_coupling_eV": 5.24, "spin_orbit_coupling_included": true, "bare_ionisation_energy_eV": 6.84, "bare_electron_affinity_eV": 0.65}, "film": {"formula": "TiS3", "space_group": "P2_1/m", "lattice_lengths_A": [4.988, 3.403, 8.81], "face": "(10-1)", "cells_in_the_ending": 1, "outer_planes_before_relaxing": "S, S₂ at 0.4 Å, Ti at 0.7 Å, Ti at 1.9 Å", "on_the_relaxed_bare_face": "each element's outermost atom lies at a depth of 0.0 Å for S and 0.9 Å for Ti", "note": "The lattice lengths are the unstrained crystal's, and the bare levels the strained film's.", "hse06_gap_eV": 1.09, "r2scan_rvv10_gap_without_spin_orbit_coupling_eV": 0.49, "spin_orbit_coupling_included": false, "bare_ionisation_energy_eV": 5.67, "bare_electron_affinity_eV": 4.59}, "fit": "3 cells of TiS₃(10-1) on 2 of Ba₃Nb₂O₈(01-12), with [010] along [20-2-1], in 95.1 Å² and 224 atoms; the film is strained by +2.5% and −4.8% in the plane and +1.3% along its normal", "values": {"valence_offset_eV": 1.81, "conduction_offset_eV": -3.3, "work_of_separation_J_per_m2": 0.46, "shortest_distance_across_A": 1.96, "interface_dipole_eV": 0.64, "alignment": "straddling (type I), with the lower conduction edge in TiS₃ and the higher valence edge in TiS₃"}, "standard_errors": {}, "definitions": {"valence_offset_eV": "The film's valence edge less the substrate's.", "conduction_offset_eV": "The film's conduction edge less the substrate's.", "work_of_separation_J_per_m2": "The energy to part the interface into two relaxed slabs, with the film still strained.", "shortest_distance_across_A": "The shortest distance between an atom of the substrate and one of the film.", "interface_dipole_eV": "How far joining raises the film's levels against the substrate's, from where a common vacuum level puts them."}, "search": ["the learned potential PET-MAD, with D3's dispersion, relaxed 32 placings, and has a work of separation of 0.53 J/m² for this one", "Ba₃Nb₂O₈ ends, before relaxing and in one cell of its face, in O, BaO at 0.4 Å, Nb at 1.3 Å, BaO₂ at 2.1 Å", "TiS₃ ends, before relaxing and in one cell of its face, in S, S₂ at 0.4 Å, Ti at 0.7 Å, Ti at 1.9 Å"], "other_endings": [], "bonding": "shortest distance across 1.96 Å (Ti–O, the film's atom first); contacts within 1.17 times their covalent radii and 0.7 Å of both atoms' shortest: Ti–O 1.1 per nm² at 1.96 Å, S–Nb 1.1 per nm² at 2.97 Å, S–Ba 6.3 per nm² at 3.11–3.73 Å, Ti–Ba 1.1 per nm² at 3.59 Å", "structure": {"cell_A": [[6.006, 7.916, 0.0], [-6.006, 7.916, 0.0], [0.0, 0.0, 56.0]], "symbols": "O Ba O Nb O O Ba O O Nb O Ba O O Ba O Nb O O Ba O O Nb O Ba O O Ba O Nb O O Ba O O Nb O Ba O O Ba O Nb O O Ba O O Nb O Ba O O Ba O Nb O O Ba O O Nb O Ba O O Ba O Nb O O Ba O O Nb O Ba O O Ba O Nb O O Ba O O Nb O Ba O O Ba O Nb O O Ba O O Nb O Ba O S S S Ti Ti S S S S S S Ti Ti S S S S S S Ti Ti S S S S S S Ti Ti S S S S S S Ti Ti S S S S S S Ti Ti S S S S S S Ti Ti S S S S S S Ti Ti S S S S S S Ti Ti S S S S S S Ti Ti S S S S S S Ti Ti S S S S S S Ti Ti S S S S S S Ti Ti S S S S S S Ti Ti S S S S S S Ti Ti S S S", "substrate_atoms": 104, "positions_from_the_learned_potential_A": [[-0.55, 5.89, 7.3], [3.14, 4.95, 7.87], [-0.54, 8.77, 8.26], [-0.05, 7.05, 8.63], [1.66, 3.4, 9.46], [-1.54, 11.51, 9.59], [-2.75, 9.05, 9.74], [4.79, 6.67, 10.04], [1.79, 6.82, 9.1], [0.08, 3.26, 10.44], [-0.06, 1.65, 11.34], [3.02, 5.16, 11.49], [0.24, 4.55, 11.76], [2.93, 7.82, 12.1], [-0.0, 7.22, 12.45], [-2.96, 10.8, 12.65], [-3.0, 9.13, 13.42], [-1.5, 13.6, 14.13], [1.5, 5.68, 14.13], [0.0, 3.36, 14.3], [-4.51, 8.95, 14.47], [-1.5, 8.95, 14.47], [3.0, 5.5, 15.19], [-3.0, 11.77, 15.99], [-0.0, 15.37, 16.17], [3.0, 6.83, 16.48], [0.0, 2.17, 16.8], [-3.0, 9.46, 17.11], [-0.0, 13.06, 17.29], [0.0, 3.49, 18.09], [-4.5, 7.96, 18.81], [-1.51, 7.96, 18.81], [3.0, 5.64, 18.98], [-1.51, 11.23, 19.15], [1.51, 3.31, 19.15], [-0.0, 7.78, 19.86], [-0.12, 6.05, 20.43], [-3.05, 9.69, 20.84], [-0.1, 1.15, 21.2], [3.11, 4.35, 21.54], [-0.12, 3.88, 21.68], [2.95, 7.14, 21.34], [2.98, 5.83, 22.65], [-1.47, 10.08, 23.58], [1.39, 2.35, 23.31], [-5.85, 7.84, 23.66], [1.32, 5.57, 23.46], [-1.41, 13.55, 23.59], [-3.15, 9.94, 24.43], [-3.53, 8.3, 25.09], [-0.47, 12.01, 25.42], [-3.18, 11.32, 25.64], [-0.55, 13.81, 7.3], [-2.87, 4.95, 7.87], [-0.54, 0.85, 8.26], [-0.05, 14.97, 8.63], [1.66, 11.31, 9.46], [-1.54, 3.59, 9.59], [3.26, 9.05, 9.74], [-1.22, 6.67, 10.04], [-4.22, 6.82, 9.1], [0.08, 11.17, 10.44], [-0.06, 9.57, 11.34], [-2.98, 5.16, 11.49], [0.24, 12.46, 11.76], [-3.07, 7.82, 12.1], [-0.0, 15.13, 12.45], [3.04, 10.8, 12.65], [3.0, 9.13, 13.42], [-1.5, 5.68, 14.13], [1.5, 13.6, 14.13], [-0.0, 11.28, 14.3], [1.5, 8.95, 14.47], [4.51, 8.95, 14.47], [-3.0, 5.5, 15.19], [3.0, 11.77, 15.99], [-0.0, 7.45, 16.17], [-3.0, 6.83, 16.48], [-0.0, 10.09, 16.8], [3.0, 9.46, 17.11], [-0.0, 5.15, 17.29], [-0.0, 11.41, 18.09], [1.51, 7.96, 18.81], [4.5, 7.96, 18.81], [-3.0, 5.64, 18.98], [-1.51, 3.31, 19.15], [1.51, 11.23, 19.15], [-0.0, 15.7, 19.86], [0.03, 13.99, 20.53], [3.03, 9.65, 20.87], [0.09, 9.01, 21.28], [-3.04, 4.51, 21.5], [-0.06, 11.79, 21.8], [-3.34, 7.41, 22.08], [-3.1, 5.75, 22.87], [-1.91, 2.52, 23.44], [1.42, 10.28, 24.75], [0.08, 7.9, 23.82], [1.35, 13.31, 23.81], [-1.47, 5.68, 23.78], [3.15, 9.58, 24.78], [2.89, 7.92, 24.09], [0.04, 4.0, 25.11], [4.7, 9.54, 25.99], [2.62, 7.02, 48.7], [0.05, 8.93, 48.49], [-2.2, 12.0, 48.35], [0.44, 6.58, 47.83], [4.06, 5.98, 46.79], [0.45, 8.65, 46.5], [-3.51, 8.87, 46.49], [1.78, 5.61, 45.98], [4.25, 5.85, 44.11], [1.49, 7.85, 43.69], [-2.47, 8.26, 43.71], [1.94, 5.48, 43.37], [-2.25, 10.14, 42.17], [2.16, 7.37, 41.83], [-1.8, 7.78, 41.85], [-2.56, 12.41, 41.43], [-2.07, 10.02, 39.49], [3.18, 6.73, 39.07], [-0.78, 7.15, 39.09], [-2.38, 12.28, 38.75], [-0.56, 9.03, 37.54], [3.84, 6.26, 37.2], [-0.12, 6.66, 37.23], [-2.87, 8.66, 36.8], [-0.39, 8.9, 34.87], [-1.14, 13.54, 34.45], [0.91, 6.03, 34.47], [-2.7, 8.53, 34.13], [1.13, 7.92, 32.92], [-2.48, 10.43, 32.58], [1.57, 5.55, 32.6], [-1.19, 7.57, 32.2], [1.29, 7.8, 30.28], [-1.46, 9.83, 29.83], [2.58, 4.89, 29.93], [-1.02, 7.45, 29.53], [2.58, 6.78, 28.39], [-0.79, 9.36, 27.96], [2.96, 4.37, 27.96], [0.41, 6.33, 27.5], [0.62, 4.38, 48.7], [-1.95, 6.29, 48.49], [-4.2, 9.36, 48.35], [-1.57, 3.94, 47.83], [2.06, 3.34, 46.79], [-1.56, 6.01, 46.5], [0.49, 14.15, 46.49], [-0.22, 2.98, 45.98], [2.25, 3.21, 44.11], [-0.51, 5.21, 43.69], [1.54, 13.54, 43.71], [-0.06, 2.84, 43.37], [-4.25, 7.51, 42.17], [0.15, 4.73, 41.83], [-3.81, 5.14, 41.85], [-4.56, 9.77, 41.43], [-4.07, 7.38, 39.49], [1.17, 4.1, 39.07], [-2.78, 4.51, 39.09], [-4.38, 9.64, 38.75], [-2.56, 6.39, 37.54], [1.84, 3.62, 37.2], [-2.12, 4.03, 37.23], [1.13, 13.94, 36.8], [-2.39, 6.27, 34.87], [-3.15, 10.9, 34.45], [-1.1, 3.4, 34.47], [1.31, 13.81, 34.13], [-0.88, 5.28, 32.92], [-4.48, 7.79, 32.58], [-0.43, 2.91, 32.6], [-3.2, 4.92, 32.22], [-0.72, 5.18, 30.37], [-3.44, 7.21, 29.9], [0.45, 2.07, 29.74], [-3.01, 4.81, 29.6], [0.63, 4.15, 28.61], [-2.8, 6.73, 28.02], [1.11, 1.84, 27.82], [-1.61, 3.89, 27.7], [4.62, 9.66, 48.7], [2.05, 11.57, 48.49], [-0.19, 14.64, 48.35], [2.44, 9.22, 47.83], [0.06, 0.7, 46.79], [2.45, 11.28, 46.5], [-1.51, 11.51, 46.49], [3.78, 8.25, 45.98], [0.24, 0.57, 44.11], [3.49, 10.49, 43.69], [-0.47, 10.9, 43.71], [3.94, 8.12, 43.37], [-0.25, 12.78, 42.17], [4.16, 10.01, 41.83], [0.2, 10.42, 41.85], [-0.56, 15.05, 41.43], [-0.07, 12.65, 39.49], [-0.83, 1.46, 39.07], [1.22, 9.78, 39.09], [-0.38, 14.92, 38.75], [1.44, 11.67, 37.54], [-0.16, 0.98, 37.2], [1.89, 9.3, 37.23], [-0.87, 11.3, 36.8], [1.62, 11.54, 34.87], [-5.15, 8.26, 34.45], [2.91, 8.67, 34.47], [-0.69, 11.17, 34.13], [3.13, 10.56, 32.92], [-0.47, 13.06, 32.58], [3.57, 8.19, 32.6], [0.81, 10.2, 32.2], [3.28, 10.4, 30.26], [0.52, 12.47, 29.85], [4.73, 7.41, 29.43], [0.99, 10.08, 29.52], [4.64, 9.42, 27.99], [1.3, 12.0, 28.03], [4.86, 6.96, 27.43], [2.3, 9.0, 27.53]], "relaxed_positions_A": [[-0.55, 5.89, 7.3], [3.14, 4.95, 7.87], [-0.54, 8.77, 8.26], [-0.05, 7.05, 8.63], [1.66, 3.4, 9.46], [-1.54, 11.51, 9.59], [-2.75, 9.05, 9.74], [4.79, 6.67, 10.04], [1.79, 6.82, 9.1], [0.08, 3.26, 10.44], [-0.06, 1.65, 11.34], [3.02, 5.16, 11.49], [0.24, 4.55, 11.76], [2.93, 7.82, 12.1], [-0.0, 7.22, 12.45], [-2.96, 10.8, 12.65], [-3.0, 9.13, 13.42], [-1.5, 13.6, 14.13], [1.5, 5.68, 14.13], [0.0, 3.36, 14.3], [-4.51, 8.95, 14.47], [-1.5, 8.95, 14.47], [3.0, 5.5, 15.19], [-3.0, 11.77, 15.99], [0.0, 15.37, 16.17], [3.0, 6.83, 16.48], [0.0, 2.17, 16.8], [-3.0, 9.46, 17.11], [0.0, 13.06, 17.29], [0.0, 3.49, 18.09], [-4.5, 7.96, 18.81], [-1.51, 7.96, 18.81], [3.0, 5.64, 18.98], [-1.51, 11.23, 19.15], [1.51, 3.31, 19.15], [0.0, 7.78, 19.86], [-0.13, 6.07, 20.49], [-3.05, 9.69, 20.83], [-0.08, 1.16, 21.19], [3.12, 4.34, 21.56], [-0.11, 3.86, 21.66], [2.94, 7.14, 21.37], [2.98, 5.83, 22.67], [-1.48, 10.08, 23.64], [1.4, 2.34, 23.34], [-5.85, 7.82, 23.6], [1.32, 5.54, 23.47], [-1.41, 13.53, 23.61], [-3.16, 9.93, 24.47], [-3.55, 8.29, 25.12], [-0.43, 11.98, 25.37], [-3.22, 11.31, 25.69], [-0.55, 13.81, 7.3], [-2.87, 4.95, 7.87], [-0.54, 0.85, 8.26], [-0.05, 14.97, 8.63], [1.66, 11.31, 9.46], [-1.54, 3.59, 9.59], [3.26, 9.05, 9.74], [-1.22, 6.67, 10.04], [-4.22, 6.82, 9.1], [0.08, 11.17, 10.44], [-0.06, 9.57, 11.34], [-2.98, 5.16, 11.49], [0.24, 12.46, 11.76], [-3.07, 7.82, 12.1], [-0.0, 15.13, 12.45], [3.04, 10.8, 12.65], [3.0, 9.13, 13.42], [-1.5, 5.68, 14.13], [1.5, 13.6, 14.13], [0.0, 11.28, 14.3], [1.5, 8.95, 14.47], [4.51, 8.95, 14.47], [-3.0, 5.5, 15.19], [3.0, 11.77, 15.99], [0.0, 7.45, 16.17], [-3.0, 6.83, 16.48], [0.0, 10.09, 16.8], [3.0, 9.46, 17.11], [0.0, 5.15, 17.29], [0.0, 11.41, 18.09], [1.51, 7.96, 18.81], [4.5, 7.96, 18.81], [-3.0, 5.64, 18.98], [-1.51, 3.31, 19.15], [1.51, 11.23, 19.15], [0.0, 15.7, 19.86], [0.04, 14.01, 20.58], [3.03, 9.65, 20.83], [0.07, 9.03, 21.26], [-3.04, 4.48, 21.51], [-0.08, 11.79, 21.76], [-3.31, 7.39, 22.11], [-3.1, 5.72, 22.88], [-1.89, 2.43, 23.44], [1.43, 10.22, 24.7], [0.05, 7.88, 23.71], [1.35, 13.28, 23.82], [-1.48, 5.64, 23.81], [3.15, 9.52, 24.76], [2.9, 7.84, 24.11], [0.04, 3.99, 25.1], [4.7, 9.54, 26.01], [2.62, 7.02, 48.75], [0.05, 8.92, 48.54], [-2.2, 12.0, 48.4], [0.43, 6.58, 47.88], [4.06, 5.98, 46.84], [0.44, 8.64, 46.55], [-3.51, 8.87, 46.54], [1.78, 5.61, 46.03], [4.24, 5.85, 44.16], [1.48, 7.84, 43.74], [-2.47, 8.25, 43.76], [1.93, 5.48, 43.42], [-2.25, 10.14, 42.22], [2.15, 7.37, 41.88], [-1.81, 7.77, 41.9], [-2.56, 12.41, 41.48], [-2.08, 10.01, 39.54], [3.17, 6.73, 39.12], [-0.78, 7.14, 39.14], [-2.39, 12.28, 38.8], [-0.57, 9.03, 37.59], [3.84, 6.26, 37.25], [-0.12, 6.66, 37.28], [-2.88, 8.66, 36.85], [-0.39, 8.9, 34.92], [-1.15, 13.54, 34.5], [0.9, 6.03, 34.52], [-2.7, 8.53, 34.18], [1.12, 7.92, 32.97], [-2.48, 10.42, 32.63], [1.57, 5.55, 32.66], [-1.19, 7.57, 32.23], [1.31, 7.79, 30.33], [-1.47, 9.81, 29.83], [2.6, 4.88, 29.95], [-1.0, 7.42, 29.57], [2.57, 6.74, 28.41], [-0.74, 9.33, 27.98], [2.97, 4.3, 27.99], [0.41, 6.3, 27.54], [0.62, 4.38, 48.75], [-1.96, 6.29, 48.54], [-4.2, 9.36, 48.4], [-1.57, 3.94, 47.88], [2.05, 3.34, 46.84], [-1.56, 6.0, 46.55], [0.49, 14.14, 46.54], [-0.22, 2.97, 46.03], [2.24, 3.21, 44.16], [-0.52, 5.2, 43.74], [1.53, 13.53, 43.76], [-0.07, 2.84, 43.42], [-4.26, 7.5, 42.22], [0.15, 4.73, 41.88], [-3.81, 5.13, 41.9], [-4.56, 9.77, 41.48], [-4.08, 7.37, 39.54], [1.17, 4.09, 39.12], [-2.79, 4.5, 39.14], [-4.39, 9.64, 38.8], [-2.57, 6.39, 37.59], [1.84, 3.62, 37.25], [-2.12, 4.02, 37.28], [1.13, 13.93, 36.85], [-2.39, 6.26, 34.92], [-3.15, 10.9, 34.5], [-1.1, 3.39, 34.52], [1.3, 13.81, 34.18], [-0.88, 5.28, 32.97], [-4.48, 7.78, 32.63], [-0.44, 2.91, 32.66], [-3.21, 4.92, 32.25], [-0.71, 5.16, 30.43], [-3.44, 7.2, 29.9], [0.46, 2.06, 29.79], [-3.0, 4.8, 29.65], [0.64, 4.12, 28.64], [-2.76, 6.7, 28.04], [1.14, 1.76, 27.87], [-1.61, 3.86, 27.74], [4.62, 9.66, 48.75], [2.05, 11.56, 48.54], [-0.2, 14.64, 48.4], [2.43, 9.21, 47.88], [0.05, 0.7, 46.84], [2.44, 11.28, 46.55], [-1.51, 11.5, 46.54], [3.78, 8.25, 46.03], [0.24, 0.57, 44.16], [3.49, 10.48, 43.74], [-0.47, 10.89, 43.76], [3.94, 8.12, 43.42], [-0.25, 12.78, 42.22], [4.15, 10.01, 41.88], [0.19, 10.41, 41.9], [-0.56, 15.04, 41.48], [-0.07, 12.65, 39.54], [-0.83, 1.45, 39.12], [1.22, 9.78, 39.14], [-0.38, 14.92, 38.8], [1.44, 11.67, 37.59], [-0.16, 0.98, 37.25], [1.88, 9.3, 37.28], [-0.88, 11.29, 36.85], [1.61, 11.54, 34.92], [-5.15, 8.26, 34.5], [2.9, 8.67, 34.52], [-0.7, 11.17, 34.18], [3.12, 10.56, 32.97], [-0.48, 13.06, 32.63], [3.57, 8.19, 32.66], [0.8, 10.2, 32.24], [3.28, 10.39, 30.32], [0.52, 12.47, 29.85], [4.73, 7.42, 29.44], [0.99, 10.07, 29.57], [4.68, 9.4, 27.96], [1.33, 11.97, 28.05], [4.86, 6.89, 27.46], [2.3, 8.98, 27.56]], "largest_force_eV_per_A": 0.031}, "notes_on_the_results": {"warnings": ["The joined cell has rearranged, moving an atom of O in Ba₃Nb₂O₈ by 2.5 Å, and another search could end elsewhere."]}, "run_times": ["structure search with the learned potential PET-MAD and D3 (224 atoms): 747 s on 16 vCPUs (AMD EPYC).", "r²SCAN+rVV10 potentials and edges of a bulk crystal in our DFT code, 2 runs (8 to 13 atoms): 4 to 6 s each on 16 vCPUs (AMD EPYC).", "HSE06 band edges of a bulk crystal in our DFT code, 2 runs (8 to 13 atoms): 6 to 11 s each on 16 vCPUs (AMD EPYC).", "r²SCAN+rVV10 relaxation of a slab in our DFT code, 3 runs (104 to 224 atoms): 94 to 1,880 s each on 16 vCPUs (AMD EPYC, Intel Xeon).", "r²SCAN+rVV10 single point of a slab in our DFT code, 3 runs (104 to 224 atoms): 36 to 225 s each on 16 vCPUs (AMD EPYC, Intel Xeon)."]}